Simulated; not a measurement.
{"property": "local vibrational modes of a defect", "host": "crystalline InGaZnO₄, with Ga and Zn ordered in rows", "formula": "InGaZnO4", "defect": "Al on a site of Ga paired with an interstitial O", "symbol": "Al_Ga–O_i", "charge": "0", "space_group_of_the_host": "P2/m", "series": ["Local modes of an interstitial O paired with another defect, in crystalline InGaZnO₄, with Ga and Zn ordered in rows", "Local modes of Al_Ga–O_i in crystalline InGaZnO₄, with Ga and Zn ordered in rows, by charge", "Local modes of Al_Ga–O_i(0) across hosts"], "method": "Every value is calculated by DFT, and not measured, in the plane-wave PAW program VASP 6.6.1, and is in the meta-GGA r²SCAN unless it's under another method's name. The cell has 84 sites, on the lattice of r²SCAN in our DFT code, with one mean-value k-point, a cutoff of 500 eV and the PAW files Al, Ga_d_GW, In_d, O_GW_new and Zn_GW. Each run began with a rough one in PBEsol. The form and spin that it starts from were the lowest at this charge in HSE06, in a search of many sites, shapes and spins in our DFT code, on an earlier build, in which this charge is stable for some Fermi levels. That leaves out states whose carrier spreads into the host's bands. Such a search misses a lower form in about 4% of cases. r²SCAN relaxed that start, and moved each light atom (O#1 and Al#2) by ±0.02 Å along three axes. The other force constants began as the perfect supercell's in r²SCAN, with guessed springs for new bonds. Those that a local mode needs were then calculated, by further moves along it, until at least 95% of it lay along calculated moves. That analysis is by our own code. To compare methods, the screened hybrid HSE06 and the GGAs PBEsol and RPBE were each set to relax the defect in that cell, and to move it there along the highest of those modes, up to three (only the highest of a degenerate set), allowing for a small change in their shape. All keep that one lattice. Each method's own would change its values. There is no dispersion term, spin–orbit coupling, temperature or zero-point expansion of the lattice.", "lab_check": "For modes of heavier atoms, r²SCAN passed a check against 45 measured lines in semiconductors, with none in an oxide. It found no mode for one. Its harmonic values of the rest were 2.0% off on average and 9% at worst, and its changes between defects in one host were 8% off, with the right sign in 269 of the 270 that were over 3%. HSE06 was about 2% off, and PBEsol and RPBE 3 to 4% too low. Over both H and heavier atoms, 45 isotope shifts were 4.6% off. Most of the measured lines were read in abstracts, reviews and tables, and no mode in a gap of the host's bands was among them.", "known_error": "In 95 defects in oxides, nitrides and other crystals with wide gaps, a cell of about twice this size changed local modes by 0.5% on average and 2.6% at most, but for one that relaxed otherwise. A 2×2×2 k-mesh changed those of about 120 defects by 0.2% on average and 3% at most. Harder PAW files at 950 eV changed 115 defects' modes by 0.5% on average and 7% at most. Moving every atom changed three defects' by at most 0.2%. A mode near a band's edge can count as local in one cell and not in another, and one can be missed if it's weakly localised, above all in a gap, or if it lies mostly on a displaced neighbour. Under 1,000 cm⁻¹ HSE06's values, which come from its forces, are now and then rough. ", "definitions": "A local mode here lies outside the perfect crystal's phonon bands (over 1% above their top, or in a gap and 2.5% clear of them), and has at least 30% of its kinetic energy on the light atoms and their neighbours. The defect's other atoms may have modes of their own, which are given apart, and only where they were calculated and lie over 2% above the bands. The point group is that of the atoms within about 3 Å of the defect, to 0.05 Å. Modes that it makes degenerate are given as one, at their mean, since the cell's shape and its k-points can split them, and can lower the point group too. Wavenumbers are harmonic unless they're called anharmonic, and are for each element's commonest isotope. Whether a mode shows in infrared absorption or Raman scattering isn't calculated. A light atom's force constants and own wavenumbers are with every other atom held, along its three principal axes, and aren't lines of a spectrum. Its quartiles are those of the wavenumbers among which its kinetic energy along that axis is shared once all atoms move. Inside the host's bands these are rough, since they rest mostly on the perfect crystal's force constants, and are no sharp lines. A small v is a vacancy.", "structure_in_r²SCAN": {"shape": "One Al lies on a 5-fold site of Ga, with 5 O at 1.82 to 1.89 Å. One O lies 0.77 Å from a 4-fold site of O, with 1 O at 1.45 Å, 1 Al at 1.82 Å and 1 In at 2.18 Å. Those two atoms are 1.82 Å apart.", "point_group": "Cs", "atoms_Å": {"O#1": "0.000 0.000 0.000", "Al#2": "0.445 0.253 1.751", "O#3": "1.152 0.658 -0.581", "O#4": "2.045 -0.625 1.708", "O#5": "0.473 2.082 1.726", "O#6": "-1.139 -0.681 1.959", "O#7": "0.479 0.275 3.645", "In#8": "-1.209 -0.707 -1.676"}, "largest_force_left_eV/Å": 0.005}, "electrons_in_r²SCAN": {"net_spin_μB": 0, "least_gap_within_one_spin_at_the_k_point_eV": 2.93, "energies_of_other_net_spins_above_it_unrelaxed_eV": {"2 μB": 2.95}}, "top_of_the_host's_phonon_bands_in_r²SCAN": "697 cm⁻¹, from the force constants of a perfect cell of 168 sites. Those lack the long-range field of the longest longitudinal optical waves, which may lie higher, or in a gap. Without that field a gap among the optical bands can also close, and a mode in it then isn't listed.", "local_modes": [{"r²SCAN_wavenumber_cm⁻¹": 989, "degeneracy": 1, "lies": "42% above the host's phonon bands", "motion": "It mainly stretches O#3–O#1.", "shares_of_its_kinetic_energy": {"O#3": 0.53, "O#1": 0.46}, "moves_for_a_longest_of_1": {"O#1": "-0.74 -0.42 0.39", "O#3": "0.75 0.43 -0.50"}, "changes_of_bonds_with_those_moves": {"O#1–O#3": 1.93, "O#1–Al#2": -0.16, "O#1–In#8": -0.25}, "isotopes_in_r²SCAN": [{"change": "¹⁸O in place of ¹⁶O at O#1", "wavenumber_cm⁻¹": 964, "shift_cm⁻¹": -25.6}, {"change": "¹⁸O in place of ¹⁶O at O#3", "wavenumber_cm⁻¹": 960, "shift_cm⁻¹": -29.4}], "by_method_cm⁻¹": {"r²SCAN": 989, "HSE06": 1078, "PBEsol": 970, "RPBE": 954, "r²SCAN with harder PAW files at 950 eV": 993}, "methods'_range_as_%_of_their_mean": 12.4}, {"r²SCAN_wavenumber_cm⁻¹": 705, "degeneracy": 1, "lies": "1% above the host's phonon bands, but so near them that the longest longitudinal optical waves, which the cell lacks, may reach it", "motion": "It's shared by O#1 and Al#2.", "shares_of_its_kinetic_energy": {"O#1": 0.44, "Al#2": 0.21, "O#6": 0.07, "O#5": 0.02}, "moves_for_a_longest_of_1": {"O#1": "-0.33 -0.18 -0.93", "Al#2": "0.25 0.14 0.46", "O#3": "0.05 0.03 -0.06", "O#4": "0.10 -0.18 -0.04", "O#5": "-0.12 0.17 -0.04", "O#6": "-0.35 -0.21 0.05", "O#7": "-0.16 -0.09 -0.02"}, "changes_of_bonds_with_those_moves": {"O#1–Al#2": 1.51, "O#1–In#8": -0.98, "Al#2–O#6": 0.64, "Al#2–O#7": -0.49}, "isotopes_in_r²SCAN": [{"change": "¹⁸O in place of ¹⁶O at O#1", "no_value": "It then mixes with other modes, or no longer counts as local."}, {"change": "¹⁸O in place of ¹⁶O at O#6", "no_value": "It then mixes with other modes, or no longer counts as local."}], "by_method_cm⁻¹": {"r²SCAN": 705, "HSE06": 705, "PBEsol": 690, "RPBE": 699, "r²SCAN with harder PAW files at 950 eV": 705}, "methods'_range_as_%_of_their_mean": 2.2}], "light_atoms_in_r²SCAN": [{"atom": "O#1", "neighbours_Å": {"O#3": 1.448, "Al#2": 1.824, "In#8": 2.184}, "principal_axes": [{"axis": "-0.77 -0.44 0.45", "force_constant_eV/Å²": 30.6, "own_wavenumber_cm⁻¹": 722, "quartiles_cm⁻¹": [280, 540, 990]}, {"axis": "0.39 0.22 0.89", "force_constant_eV/Å²": 21.4, "own_wavenumber_cm⁻¹": 604, "quartiles_cm⁻¹": [440, 680, 710]}, {"axis": "-0.50 0.87 0.00", "force_constant_eV/Å²": 3.03, "own_wavenumber_cm⁻¹": 227, "quartiles_cm⁻¹": [170, 180, 230]}]}, {"atom": "Al#2", "neighbours_Å": {"O#1": 1.824, "O#4": 1.825, "O#5": 1.83, "O#6": 1.85, "O#7": 1.895}, "principal_axes": [{"axis": "0.50 0.26 0.83", "force_constant_eV/Å²": 24.6, "own_wavenumber_cm⁻¹": 498, "quartiles_cm⁻¹": [330, 430, 680]}, {"axis": "-0.55 0.83 0.07", "force_constant_eV/Å²": 22.6, "own_wavenumber_cm⁻¹": 478, "quartiles_cm⁻¹": [380, 400, 620]}, {"axis": "0.67 0.49 -0.56", "force_constant_eV/Å²": 20.9, "own_wavenumber_cm⁻¹": 459, "quartiles_cm⁻¹": [350, 390, 580]}]}], "bonds_by_method_Å": {"O#1–O#3": {"r²SCAN": 1.448, "HSE06": 1.419, "PBEsol": 1.444, "RPBE": 1.458, "r²SCAN with harder PAW files at 950 eV": 1.447}, "mean from Al#2 to O#1, O#4, O#5, O#6 and O#7": {"r²SCAN": 1.845, "HSE06": 1.847, "PBEsol": 1.853, "RPBE": 1.847, "r²SCAN with harder PAW files at 950 eV": 1.846}}, "host_crystal": {"primitive_cell_Å": ["6.6346 0.0248 0.0275", "-1.6479 2.8543 0.0000", "1.6985 0.9806 8.6074"], "supercell_matrices": {"84 sites": [[1, 2, -1], [0, -2, -1], [-1, 2, 0]]}}, "run_times": ["r²SCAN relaxation, force constants and local modes, in VASP, in the small cell (85 atoms): 10,605 s on 16 vCPUs (AMD EPYC).", "HSE06 relaxation and displacements, in VASP, in the small cell (85 atoms): 5,035 s on 32 vCPUs (Intel Xeon).", "PBEsol relaxation and displacements, in VASP, in the small cell (85 atoms): 885 s on 16 vCPUs (AMD EPYC).", "RPBE relaxation and displacements, in VASP, in the small cell (85 atoms): 835 s on 16 vCPUs (AMD EPYC).", "r²SCAN relaxation and displacements, in VASP, in the small cell, with harder PAW files at 950 eV (85 atoms): 7,796 s on 16 vCPUs (Intel Xeon).", "r²SCAN single point at another spin, in VASP, in the small cell (85 atoms): 657 s on 16 vCPUs (AMD EPYC)."]}